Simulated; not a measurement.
{"property": "nucleation of a metal on a surface: a small cluster, flat against heaped", "metal": "Pt", "atoms": 3, "substrate": "monolayer MoSe₂", "series": ["Pt clusters on monolayer MoSe₂, by the number of atoms", "Clusters of 3 atoms on monolayer MoSe₂, by the metal", "Clusters of 3 Pt atoms, by the substrate"], "slab": "It's one free-standing layer. Its cell has 48 atoms.", "method": "Plane-wave PAW DFT, with a dipole correction, a 2×2 k-mesh and 0.03 eV of Gaussian smearing, from which the energies are extrapolated to none. r²SCAN+rVV10 (cutoff 570 eV) chose the structures. PBEsol (420 eV) and rev-vdW-DF2 (420 eV) relaxed those again wherever they give a value, with no wider search. Each of these has its own lattice constant. In the DFT code each final energy had a search for lower electronic states with collinear spins, which doesn't try every magnetic order. There is no spin–orbit, zero-point or thermal term, and no vibrations were calculated. The free atom is in each method's lowest state, which needn't be the real atom's.", "search": "The learned potentials PET-MAD-S v1.6.0 and PET-OMat-S v1.0.0 (with D3) and a third one relaxed 370 random, grown and altered starts, and any that split or came within 4.3 Å of its periodic image was dropped. r²SCAN+rVV10 at 450 eV on a 1×1 k-mesh shifted off Γ began to relax 18 of their low structures, and went on with 8, of which 4 had the full settings. A potential also chose some of the relaxations' steps, but every structure here ends on DFT's own forces (at most 0.06 eV/Å, or 0.08 in the other relaxed methods).", "definitions": "A cluster is heaped if an atom sits on top of others, or stands over 1.2 Å above one and clearly further from the slab, so an upright one counts. Any other is called flat, and can be tilted, puckered or even three-dimensional. Either may be a saddle. One under which a bond of the slab has parted counts apart, as reacted. Reactions, alloying and defects weren't searched for. But for their difference, the energies are of the lower of flat and heaped, and a positive binding is a gain.", "known_errors": "This method missed our own marks against measurements. In r²SCAN+rVV10, dimers' binding on metals had a median error of 47% (0.09 eV; always guessing the measured median gives 34%), too strong in 6 of 14, with the right sign in 10 of 11 changes over 0.1 eV. Lone atoms' binding, nearly all on metals, had a median error of 26% (0.53 eV; always guessing the measured median gives 15%), too strong in 21 of 26, with the right sign in 48 of 62 changes over 0.1 eV. Whether the flat cluster of six is the lower gave the observed wetting in 50 of 59 pairs, and wrongly said 'wets' in 9 and 'does not wet' in 0, while guessing that metals alone are wetted gets 50. No nitride, silica or passivated face was among these. A search of twice the effort from another seed, on 25 random pairs of this sort, ended over 0.1 eV lower for 8 of 129 structures and as much higher for 1 (by at most 1.2 eV, or 11% of that one's binding against free atoms). It found 6 forms that the first hadn't, and missed 3. With a denser mesh (and a metal one layer thicker) or a wider sheet, the binding per atom of 12 clusters of four against free atoms moved by at most 0.09 eV (2%). Heaped less flat moved by at most 0.11 eV (10% of its mean size), but for one case whose new search missed the lowest heap, by 2.0 eV.", "doubts": ["Some of these results are doubtful; see the notes after them."], "energies_eV": {"heaped less flat, for the whole cluster (positive if flat is lower)": {"r²SCAN+rVV10": -0.57, "PBEsol": -0.86, "rev-vdW-DF2": -0.71}, "binding per atom, against lone adatoms": {"r²SCAN+rVV10": 0.56, "PBEsol": 0.49, "rev-vdW-DF2": 0.58}, "binding of the last atom, against a lone adatom": {"r²SCAN+rVV10": 1.45, "PBEsol": 1.37, "rev-vdW-DF2": 1.47}, "energy per atom over the bulk metal": {"r²SCAN+rVV10": 2.58, "PBEsol": 2.49, "rev-vdW-DF2": 2.38}, "binding per atom, against free atoms": {"r²SCAN+rVV10": 3.53, "PBEsol": 3.92, "rev-vdW-DF2": 3.52}}, "agreement_on_the_sign": {"heaped less flat, for the whole cluster (positive if flat is lower)": "all 3 methods agree", "binding per atom, against lone adatoms": "all 3 methods agree"}, "structures_in_r²SCAN+rVV10": {"surface_cell_ang": [[13.22, 0.0], [6.61, 11.44]], "flat": {"shape": "planar", "raised_atoms": 0, "distances_between_neighbours_ang": [2.55, 2.56, 2.56], "each_atom's_nearest_in_the_slab_ang": ["Se 2.50", "Se 2.33", "Se 2.33"], "heights_over_the_clean_slab's_highest_atom_but_H_ang": [2.44, 2.06, 2.06], "largest_move_of_a_slab_atom_but_H_ang": 0.08, "bader_charge_e": -0.21, "atoms'_Hirshfeld_moments_muB": [0.8, 0.5, 0.5], "moment_of_the_cell_muB": 2.0, "highest_filled_and_lowest_empty_level_on_the_mesh_from_the_vacuum_eV": [-5.24, -4.55], "binding_within_the_cluster_lifted_off_and_frozen_eV": 7.2, "binding_of_that_frozen_cluster_to_the_slab_eV": 2.82, "distance_to_its_periodic_image_ang": 10.7, "atoms_from_its_middle_ang": ["Pt 0.00 -1.46 0.25", "Pt 1.27 0.73 -0.13", "Pt -1.27 0.73 -0.13"], "nearest_slab_atoms_ang": ["Se -1.69 1.75 -2.19", "Se 1.69 1.75 -2.19", "Se 0.00 -1.19 -2.23"]}, "heaped": {"shape": "planar", "raised_atoms": 1, "distances_between_neighbours_ang": [2.45, 2.49, 2.52], "each_atom's_nearest_in_the_slab_ang": ["Se 2.45, Se 2.45, Se 2.46", "Se 4.21", "Se 2.45"], "heights_over_the_clean_slab's_highest_atom_but_H_ang": [1.37, 3.79, 2.16], "largest_move_of_a_slab_atom_but_H_ang": 0.22, "bader_charge_e": -0.23, "atoms'_Hirshfeld_moments_muB": [0.0, 0.0, 0.0], "moment_of_the_cell_muB": 0.0, "highest_filled_and_lowest_empty_level_on_the_mesh_from_the_vacuum_eV": [-5.23, -4.74], "binding_within_the_cluster_lifted_off_and_frozen_eV": 7.39, "binding_of_that_frozen_cluster_to_the_slab_eV": 3.2, "distance_to_its_periodic_image_ang": 11.2, "atoms_from_its_middle_ang": ["Pt -0.86 0.49 -1.07", "Pt -0.35 0.22 1.35", "Pt 1.21 -0.70 -0.28"], "nearest_slab_atoms_ang": ["Se 2.24 -1.30 -2.42", "Se -1.04 -1.55 -2.42", "Se 0.82 1.66 -2.42", "Se -2.68 1.54 -2.35", "Mo -0.97 0.55 -4.00"]}}, "lone_adatom": {"binding_against_the_free_atom_eV": {"r²SCAN+rVV10": 2.97, "PBEsol": 3.43, "rev-vdW-DF2": 2.94}, "in_r²SCAN+rVV10": {"each_atom's_nearest_in_the_slab_ang": ["Se 2.39, Se 2.39, Se 2.39"], "heights_over_the_clean_slab's_highest_atom_but_H_ang": [1.21], "largest_move_of_a_slab_atom_but_H_ang": 0.21, "bader_charge_e": -0.13, "atoms'_Hirshfeld_moments_muB": [0.0], "moment_of_the_cell_muB": 0.0, "highest_filled_and_lowest_empty_level_on_the_mesh_from_the_vacuum_eV": [-5.43, -3.89]}}, "free_atom's_unpaired_electrons": {"r²SCAN+rVV10": 2.0, "PBEsol": 2.0, "rev-vdW-DF2": 2.0, "HSE06+D3(BJ)": 2.0}, "bulk_metal_cohesive_energy_eV": {"r²SCAN+rVV10": 6.11, "PBEsol": 6.41, "rev-vdW-DF2": 5.9}, "clean_slab_in_r²SCAN+rVV10": {"band_edges_from_the_vacuum_on_a_3x3_mesh_through_Gamma_eV": [-5.58, -4.01]}, "other_runs": "Those of the lone adatom, the clean slab and the other references are in this pair's record of two atoms, and each smaller cluster's in its own.", "notes_on_the_results": {"doubts": ["The program questioned the state or energy of the free atom in PBEsol (fractionally_occupied_shell) and the free atom in rev-vdW-DF2 (fractionally_occupied_shell)."]}, "run_times": ["relaxations with a learned potential, and not DFT, 4 runs (51 atoms): 1 to 10 s each on one shared H100.", "search for a cluster's structures on the learned potential PET-MAD-S v1.6.0 (51 atoms): 119 s on 8 vCPUs (Intel Xeon).", "search for a cluster's structures on the learned potential PET-OMat-S v1.0.0 (51 atoms): 147 s on 8 vCPUs (Intel Xeon).", "r²SCAN+rVV10 points of a first look at a cluster, in the DFT code, 10 runs (51 atoms): 103 to 435 s each on 8 vCPUs (AMD EPYC, AMD EPYC 9755, Intel Xeon).", "r²SCAN+rVV10 points of a first look at a cluster (first steps chosen on PET-MAD-S v1.6.0, corrected to them), in the DFT code, 6 runs (51 atoms): 138 to 581 s each on 8 vCPUs (AMD EPYC, Intel Xeon).", "r²SCAN+rVV10 points of a first look at a cluster (first steps chosen on PET-OMat-S v1.0.0, corrected to them), in the DFT code, 2 runs (51 atoms): 158 to 680 s each on 8 vCPUs (AMD EPYC 9755, Intel Xeon).", "r²SCAN+rVV10 points that relax a cluster, in the DFT code, 4 runs (51 atoms): 67 to 120 s each on 8 vCPUs (Intel Xeon).", "r²SCAN+rVV10 points that relax a cluster (first steps chosen on PET-MAD-S v1.6.0, corrected to them), in the DFT code, 3 runs (51 atoms): 191 to 574 s each on 8 vCPUs (AMD EPYC, Intel Xeon).", "r²SCAN+rVV10 points that relax a cluster (first steps chosen on PET-OMat-S v1.0.0, corrected to them), in the DFT code (51 atoms): 119 s on 8 vCPUs (Intel Xeon).", "r²SCAN+rVV10 points that relax a cluster, with the search for lower states, in the DFT code, 2 runs (51 atoms): 750 to 1,662 s each on 16 vCPUs (Intel Xeon).", "r²SCAN+rVV10 points that relax a cluster, with the search for lower states (first steps chosen on PET-MAD-S v1.6.0, corrected to them), in the DFT code (51 atoms): 1,201 s on 16 vCPUs (Intel Xeon).", "r²SCAN+rVV10 points that relax a cluster, with the search for lower states (first steps chosen on PET-OMat-S v1.0.0, corrected to them), in the DFT code (51 atoms): 1,883 s on 16 vCPUs (AMD EPYC).", "PBEsol points that relax a cluster, with the search for lower states, in the DFT code (51 atoms): 244 s on 16 vCPUs (AMD EPYC).", "rev-vdW-DF2 points that relax a cluster, with the search for lower states, in the DFT code (51 atoms): 275 s on 16 vCPUs (Intel Xeon).", "r²SCAN+rVV10 single points of a cluster lifted off its slab, with the search for lower states, in the DFT code, 2 runs (3 atoms): 453 to 478 s each on 8 vCPUs (Intel Xeon).", "PBEsol points that relax a cluster, with the search for lower states (first steps chosen on PET-OMat-S v1.0.0, corrected to them), in the DFT code (51 atoms): 169 s on 16 vCPUs (AMD EPYC).", "rev-vdW-DF2 points that relax a cluster, with the search for lower states (first steps chosen on PET-OMat-S v1.0.0, corrected to them), in the DFT code (51 atoms): 403 s on 16 vCPUs (Intel Xeon)."]}